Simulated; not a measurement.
{"formula": "Zr6IrGa2", "space_group": "P-62m", "property": "Bader charges", "method": {"name": "r²SCAN, with Bader's analysis of the density", "program": "our DFT code", "known_error": "In our tests on over 100 crystals, our DFT code's and VASP's mean charges of an element differed by 0.01 e in the median, and by about 0.3 e at most, in perchlorates, where our DFT code's match a calculation with all the electrons."}, "notes": ["Sites are numbered by element in the order of the structure's list, and are given only where an element's atoms differ by 0.05 e or more.", "A Bader charge is not an oxidation state: in a salt it's usually smaller, and in an alloy it also counts how the atoms share the space.", "Our own script averages the atoms' charges, and gives any maximum of the density on a bond between two like atoms of a non-metal or metalloid to those atoms.", "Electrons between the atoms, as in an electride, count as an atom's unless the density has a maximum there.", "The values leave out spin–orbit coupling."], "structure": {"cell": {"a": 7.893, "c": 3.42}, "sites": [["Zr", "3f", 0.4041, 0, 0], ["Zr", "3g", 0.74, 0, 0.5], ["Ir", "1a", 0, 0, 0], ["Ga", "2d", "1/3", "2/3", 0.5]], "relaxed_in": "r²SCAN", "starting_structure": "a guess, made by putting other elements into another crystal's structure, and relaxing or resizing it with learned potentials"}, "values": {"mean_charges_e": {"Zr": 0.99, "Ir": -2.59, "Ga": -1.68}, "charges_of_unlike_sites_e": {"Zr1": 0.94, "Zr2": 1.04}, "mean_basin_volumes_Å3": {"Zr": 17.9, "Ir": 27.4, "Ga": 25.0}}, "ground_state": {"method": "r²SCAN", "program": "our DFT code", "energy_above_hull_meV_per_atom": 31, "magnetic_order": "none"}, "run_times": {"this_property": ["Our DFT code, r²SCAN single point with Bader charges (9 atoms, 686 k-points): 42 s on 4 vCPUs (AMD EPYC)."]}}